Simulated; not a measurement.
{"formula": "K2MgPd2O6", "space_group": "C2/m", "property": "effective masses", "method": {"name": "r²SCAN without spin–orbit coupling or phonons, as the bare bands' conductivity masses, averaged over each edge's carriers at 300 K", "program": "The DFT code and BoltzTraP2 26.3.1", "known_error": "We have no test on the edges of a gap that may lie between d levels, whose masses depend strongly on the functional."}, "notes": ["A carrier's mass is the harmonic mean over directions.", "The distance to the next band is the least at one k-point, among the states within 0.1 eV of the edge.", "Coordinates of k are in the reciprocal axes of the conventional cell.", "The remaining notes are on the crystal's structure and ground state.", "In our tests on compounds of Rh, Ir, Pd, Pt or Au with oxygen or a halogen, the gap in r²SCAN was typically 30 to 50% narrower than HSE06's, which may itself be too wide."], "caution": "Some of these results are doubtful; see the notes after them.", "structure": {"cell": {"a": 5.273, "b": 9.204, "c": 6.347, "beta": 105.85}, "sites": [["K", "4g", 0, 0.1651, 0], ["Mg", "2c", 0, 0, 0.5], ["Pd", "4h", 0, 0.334, 0.5], ["O", "4i", 0.2858, 0, 0.3299], ["O", "8j", 0.2253, 0.1716, 0.6689]], "relaxed_in": "r²SCAN", "starting_structure": "a guess, made by putting other elements into another crystal's structure, and relaxing or resizing it with learned potentials"}, "values": {"electron_mass_mₑ": 2.2, "electron_masses_by_direction_mₑ": {"at 19° from [10−1]": 1.4, "along b": 1.9, "at 8° from [101]": 8.1}, "electron_density_of_states_mass_mₑ": 4.2, "effective_density_of_conduction_states_at_300_K_per_cm3": 2.2e+20, "conduction_bottom_at": "near k = (0.65, 0, −0.38)", "distance_to_the_next_conduction_band_eV": 0.35, "hole_mass_mₑ": 2.2, "hole_masses_by_direction_mₑ": {"at 5° from a": 1.2, "along b": 2.2, "at 5° from the normal to the ab plane": 9.6}, "hole_density_of_states_mass_mₑ": 3.0, "effective_density_of_valence_states_at_300_K_per_cm3": 1.3e+20, "valence_top_at": "zone-boundary point k = (0, 1, 0)", "distance_to_the_next_valence_band_eV": 0.15}, "ground_state": {"method": "r²SCAN", "program": "dft", "energy_above_hull_meV_per_atom": 0, "magnetic_order": "none"}, "notes_on_the_results": {"notes": ["The gap of these bands, 1.93 eV, is well under HSE06's with spin–orbit coupling, 3.24, so their edges may be other states than the real ones, or have other shapes."]}, "run_times": {"this_property": ["r²SCAN single point with band energies, 2 runs (11 atoms, 80 k-points): 7 s (bands at 1 k-point) and 11 s (bands at 114 k-points) on 4 vCPUs (AMD EPYC).", "r²SCAN single point with band energies, 4 runs (11 atoms, 80 k-points): from 10 s (bands at 290 k-points) to 15 s (bands at 258 k-points) on 16 vCPUs (AMD EPYC), summing to 48 s.", "BoltzTraP2, band interpolation and Boltzmann transport (11 atoms, 6 bands, 622 irreducible k-points): 9 s on 4 vCPUs (Intel Xeon).", "Together these used 15 vCPU-minutes."]}}